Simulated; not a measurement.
{"series": "Local modes of N_Se(-1) across hosts", "what_changes": "the host", "about": "These values are gathered from the members' own records, and the series may have further members that aren't given here. A pair of members is compared in the methods that have both. The methods disagree on it if two put it in opposite orders, each by more than any stated margin, and it's otherwise too close to tell if one is within that margin. Signs are counted likewise. A percentage is null where the mean size is within the margin. Agreement between methods doesn't show that they're right.", "quantities": [{"quantity": "the harmonic wavenumber of the highest local vibrational mode of the defect's light atoms and their neighbours, in cm⁻¹", "methods_and_checks": ["Plane-wave PAW DFT in VASP, by finite displacements, in cells of 64 to 224 sites. Each method relaxes the defect itself, on one fixed lattice. A mode counts as local only outside the host's phonon bands, so a defect with none may still vibrate faster than one whose mode lies in a gap between them. Another method's value is for the mode that is highest in r²SCAN, though it may not be that method's own highest. It's r²SCAN's value times their ratio, which may be from a smaller cell or fewer k-points. A small v is a vacancy. For modes of heavier atoms, r²SCAN passed a check against 45 measured lines in semiconductors, with none in an oxide. It found no mode for one. Its harmonic values of the rest were 2.0% off on average and 9% at worst, and its changes between defects in one host were 8% off, with the right sign in 269 of the 270 that were over 3%. HSE06 was about 2% off, and PBEsol and RPBE 3 to 4% too low."], "members": [{"member": "bulk 2H-WSe₂", "note": "In r²SCAN it lies 84% above the host's phonon bands. The light atom with the largest share is N (97%), which is nearest to W at 2.02 Å and W at 2.02 Å.", "r²SCAN": 575.0, "HSE06": 577.0, "PBEsol": 571.0, "RPBE": 560.0}, {"member": "zinc-blende ZnSe", "note": "In r²SCAN it lies 119% above the host's phonon bands. The light atom with the largest share is N (92%), which is nearest to Zn at 1.97 Å and Zn at 1.97 Å.", "r²SCAN": 545.0, "HSE06": 552.0, "PBEsol": 524.0, "RPBE": 530.0}], "agreement": {"margin": 10.0, "all methods": {"on_each_member's_sign": {"agree": 2, "disagree": 0}, "on_each_pair's_order": {"agree": 1, "disagree": 0}}, "HSE06 against r²SCAN": {"on_each_member's_sign": {"agree": 2, "disagree": 0}, "on_each_pair's_order": {"agree": 1, "disagree": 0}, "mean_difference": 4.5, "mean_absolute_difference_as_percent_of_the_mean_size": 0.8, "mean_absolute_difference_in_changes_between_members_as_percent_of_their_mean_size": 16.7}, "PBEsol against r²SCAN": {"on_each_member's_sign": {"agree": 2, "disagree": 0}, "on_each_pair's_order": {"agree": 1, "disagree": 0}, "mean_difference": -12.5, "mean_absolute_difference_as_percent_of_the_mean_size": 2.2, "mean_absolute_difference_in_changes_between_members_as_percent_of_their_mean_size": 56.7}, "RPBE against r²SCAN": {"on_each_member's_sign": {"agree": 2, "disagree": 0}, "on_each_pair's_order": {"agree": 1, "disagree": 0}, "mean_difference": -15.0, "mean_absolute_difference_as_percent_of_the_mean_size": 2.7, "mean_absolute_difference_in_changes_between_members_as_percent_of_their_mean_size": 0.0}}}]}